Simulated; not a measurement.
{"formula": "Rb6InP3", "space_group": "P1", "property": "relaxed structure and formation energy", "method": {"name": "r²SCAN+rVV10", "program": "dft"}, "notes": ["A learned potential took the relaxation's first steps, and DFT finished it. No distortion of lower symmetry was looked for, except any that an order of spins or orbitals brings, so the crystal may be unstable against one.", "The hull is built from a list of measured and predicted phases of these elements, in the same method. Most of those were relaxed by a learned potential and then loosely by DFT, which in a few left the potential's cell as it was.", "A label such as Rb1 counts that element's sites, in the structure's order.", "The formation energy is relative to bcc Rb, fcc In and black P (measured enthalpies usually start from red P or else from white P, which lies higher).", "Our list of phases has no other structure of this formula, so none was compared."], "caution": "Some of these results are doubtful; see the notes after them.", "structure": {"cell": {"a": 9.185, "b": 9.174, "c": 10.258, "alpha": 73.08, "beta": 81.73, "gamma": 60.11}, "sites": [["Rb", "1a", 0, 0, 0], ["Rb", "1a", 0.0067, 0.2088, 0.2769], ["Rb", "1a", 0.2476, 0.6132, 0.2791], ["Rb", "1a", 0.2873, 0.3713, 0.0117], ["Rb", "1a", 0.3072, 0.1244, 0.7317], ["Rb", "1a", 0.3743, 0.83, 0.4753], ["Rb", "1a", 0.4122, 0.6839, 0.8311], ["Rb", "1a", 0.6195, 0.2735, 0.5053], ["Rb", "1a", 0.6517, 0.9869, 0.273], ["Rb", "1a", 0.6734, 1.0103, 0.8848], ["Rb", "1a", 0.8965, 0.4756, 0.8638], ["Rb", "1a", 0.9328, 0.5002, 0.4964], ["In", "1a", 0.6325, 0.6505, 0.1352], ["In", "1a", 0.9788, 0.8179, 0.6335], ["P", "1a", 0.0062, 0.0733, 0.6483], ["P", "1a", 0.2402, 0.5285, 0.6434], ["P", "1a", 0.3618, 0.9396, 0.1096], ["P", "1a", 0.6287, 0.3777, 0.1259], ["P", "1a", 0.6861, 0.8498, 0.6221], ["P", "1a", 0.9134, 0.6399, 0.1398]], "relaxed_in": "r²SCAN+rVV10", "before_relaxation": {"source": "a guess, made by putting other elements into another crystal's structure, and relaxing or resizing it with learned potentials", "space_group": "P1", "cell": {"a": 9.223, "b": 9.28, "c": 10.387, "alpha": 73.05, "beta": 81.93, "gamma": 60.48}, "sites": [["Rb", "1a", 0, 0, 0], ["Rb", "1a", 0.0031, 0.2067, 0.2834], ["Rb", "1a", 0.2463, 0.6148, 0.2862], ["Rb", "1a", 0.2898, 0.3602, 0.0254], ["Rb", "1a", 0.3076, 0.1216, 0.7348], ["Rb", "1a", 0.3761, 0.8246, 0.4831], ["Rb", "1a", 0.4061, 0.6789, 0.8418], ["Rb", "1a", 0.6207, 0.2666, 0.5148], ["Rb", "1a", 0.6578, 0.9805, 0.2798], ["Rb", "1a", 0.6759, 0.9953, 0.8909], ["Rb", "1a", 0.8918, 0.4817, 0.8721], ["Rb", "1a", 0.9336, 0.4969, 0.5042], ["In", "1a", 0.631, 0.6475, 0.1432], ["In", "1a", 0.9819, 0.8124, 0.6399], ["P", "1a", 0.0088, 0.0668, 0.6514], ["P", "1a", 0.2403, 0.5254, 0.6536], ["P", "1a", 0.3627, 0.9334, 0.1164], ["P", "1a", 0.6249, 0.3784, 0.135], ["P", "1a", 0.6879, 0.8453, 0.6263], ["P", "1a", 0.9133, 0.6358, 0.1474]]}}, "values": {"formation_energy_eV_per_atom": -0.456, "energy_above_hull_meV_per_atom": 0, "cohesive_energy_eV_per_atom": 2.28, "band_gap_eV": 0.96, "gap_is_direct": false, "least_direct_gap_eV": 1.01, "density_g_per_cm3": 3.34, "volume_Å3_per_atom": 35.84, "magnetic_order": "none", "dimensions_of_bonding": 3, "is_polar": true, "nearest_neighbours_Å": {"In–P": 2.53, "Rb–P": 3.29, "Rb–Rb": 3.33}, "neighbours": {"Rb1": "7 Rb at 3.33 to 4.00 Å and 4 P at 3.39 to 3.86 Å [RbP₄ tetrahedron, uneven bonds, angles 104 to 115°]", "Rb2 and Rb8": "4 P at 3.40 to 3.73 Å, 5 Rb at 3.71 to 3.96 Å and 1 In at 3.79 to 3.80 Å", "Rb3": "4 P at 3.44 to 3.59 Å and 5 Rb at 3.73 to 3.88 Å", "Rb4": "4 P at 3.43 to 3.64 Å and 7 Rb at 3.54 to 4.08 Å [RbP₄ tetrahedron, angles 105 to 112°]", "Rb5": "4 P at 3.29 to 3.75 Å and 8 Rb at 3.45 to 4.08 Å [RbP₄ tetrahedron, uneven bonds, angles 101 to 115°]", "Rb6": "4 P at 3.49 to 3.59 Å and 1 Rb at 3.51 Å [RbP₄, with angles of 77 to 120°]", "Rb7": "5 P at 3.49 to 4.04 Å, 5 Rb at 3.51 to 3.98 Å and 1 In at 3.82 Å", "Rb9": "4 P at 3.37 to 3.60 Å, 6 Rb at 3.64 to 4.02 Å and 1 In at 3.83 Å", "Rb10": "5 Rb at 3.33 to 3.91 Å, 4 P at 3.39 to 3.79 Å and 2 In at 3.64 and 3.70 Å", "Rb11": "4 P at 3.39 to 3.76 Å, 2 In at 3.60 and 3.68 Å and 5 Rb at 3.66 to 3.92 Å [1 more P at 4.46 Å]", "Rb12": "4 P at 3.38 to 3.54 Å [RbP₄, with angles of 80 to 126°]", "In1": "3 P (1 at 2.54 and 2 at 2.55 Å) and 6 Rb at 3.60 to 3.83 Å [InP₃ trigonal plane]", "In2": "3 P (2 at 2.53 and 1 at 2.57 Å) and 2 Rb at 3.64 and 3.68 Å [InP₃ trigonal plane]", "P1, P2, P4, P5 and P6": "1 In at 2.53 to 2.57 Å and 8 Rb at 3.29 to 3.88 Å", "P3": "1 In at 2.55 Å and 9 Rb at 3.39 to 4.04 Å"}, "lowest_mixture_of_other_formulas": [{"formula": "Rb3InP2", "space_group": "Ibam", "share_of_atoms": 0.6, "formation_energy_eV_per_atom": -0.506, "structure_is_by_analogy": true}, {"formula": "Rb3P", "space_group": "P6_3/mmc", "share_of_atoms": 0.4, "formation_energy_eV_per_atom": -0.301, "structure_is_by_analogy": true}], "energy_above_that_mixture_meV_per_atom": -32}, "notes_on_the_results": {"notes": ["The relaxed crystal is itself among the listed phases, one built by analogy with a form of K₆InP₃.", "No moments survive from a start with parallel spins.", "The band gap is indirect, from the zone-boundary point k = (0, 0.5, 0.5) to Γ. The least direct gap lies at Γ. Here k is in the reciprocal axes of the conventional cell.", "At its size, the gap in r²SCAN+rVV10 is typically 20 to 40% too narrow, by our tests, and can be under half the real one."], "on_the_method": {"known_error": "On compounds with a large volume per atom in our tests, it missed measured formation enthalpies by 0.06 eV per atom and volumes by 1.7% on average. Its competing phases and elements may have used any of our builds. Put on one zero, their energies agreed within 0.13 meV per atom in nine of ten, but about one magnetic run in fifty ended in another state."}}, "run_times": {"relaxation_and_ground_state": ["The learned potential PET-MAD, first guess at the structure, which DFT may not use (20 atoms): 11 s on 4 vCPUs (AMD EPYC).", "r²SCAN+rVV10 single point (20 atoms, 18 k-points, spin-polarised): 36 s on 16 vCPUs (Intel Xeon).", "r²SCAN+rVV10 relaxation, 2 runs (20 atoms): 16 s (60 k-points, 2 steps) and 26 s (40 k-points, 6 steps) on 16 vCPUs (AMD EPYC).", "r²SCAN+rVV10 single point with band energies, 2 runs (20 atoms, 48 k-points): 20 s (bands at 28 k-points) and 39 s (bands at 125 k-points) on 16 vCPUs (AMD EPYC).", "Together these used 37 vCPU-minutes."]}}